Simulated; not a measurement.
{"material": "P4₂/mnm MoO₂(100) on Imm2 SrSi₆N₈(010)", "family": "metals on semiconductors and insulators", "design": {"substrate": "SrSi6N8", "film": "MoO2 P4_2/mnm", "fit": 1}, "method": "One abrupt interface between two stoichiometric slabs in vacuum, at 0 K, with the film strained to the substrate. Indices are on the axes of each space group's standard setting. Each crystal was relaxed beforehand in r²SCAN+rVV10 in VASP. The learned potential PET-MAD ranked its faces and endings, and with D3 chose the arrangement, and but for magnetic metals and some other magnets set the film's thinning and inner displacements and each slab's far face, which DFT holds as they are. r²SCAN+rVV10 in our DFT code (PAW, 480 eV, dipole correction) relaxed up to 6 Å on each side of the interface, and the same atoms of each slab alone, for up to three pairs of endings. The values are those of the pair with the highest work of separation less the cost of its two cuts, which is the potential's less what the bare slabs gain in DFT. Band edges are those of the unstrained bulk crystals in HSE06, plus any spin–orbit shift from r²SCAN in VASP, lined up by the atoms' potentials in each slab's middle, and followed to the interface along any field there.", "check_against_measurements": {"summary": "The barriers were compared with published measurements on 249 pairs, whatever face was measured and with a pair's two barriers related by its measured gap, and were 0.45 eV off for electrons and 0.53 for holes (root mean square), with the largest misses on wide gaps. Their differences between two substrates under one metal beat predicting none, though for electrons only narrowly without the gaps of over 5 eV, but those between two metals on one substrate didn't: they were 0.44 eV off against 0.38, though 70% of those measured at 0.2 eV or more had the right sign. The works were compared with those of 62 pairs, mostly from liquid drops on ceramics or glass and then raised by 28% (the median by which the solid metals' calculated surface energies exceed their liquids' measured surface tensions), and were 0.76 J/m² too high on average, most of all on nitrides, SiC and diamond, and their differences were worse than predicting none (1.04 against 0.54 J/m²). The dipole is unchecked. Where two metals' barriers were calculated to differ by 0.65 eV or more, the measured difference was typically a third of that, so a ranking of metals is the calculation's, and may not hold in real contacts. The 25 electron barriers that were calculated at 0.6 eV or less, with 1.5 eV or more for holes, were 0.5 eV too low on average. About a fifth of the library was added after this comparison: most of its magnets, ordered alloys and semimetals, every crystal of over 24 atoms, and those with Pr, Nd or a noble gas. Eleven electron barriers with those metals, seven of them Cr's, were then 0.77 eV off, or 0.43 without Cr on BN, which was 2.2 eV too low. Three more were stopped unfinished.", "properties": {"electron barrier": {"bar": "missed, with an error in a change of substrate of 0.63 eV, against a bar of 0.40 and 1.31 for predicting no change", "least_change_taken_as_resolved": "0.65 eV"}, "hole barrier": {"bar": "missed, with an error in a change of substrate of 0.80 eV, against a bar of 0.40 and 1.71 for predicting no change", "least_change_taken_as_resolved": "0.8 eV"}}, "failed": {"a barrier's change between two metals on one substrate": "an error of 0.44 eV, against a bar of 0.40 and 0.38 for predicting no change", "work of separation": "an error in a change of 1.04 J/m², against a bar of 0.45 and 0.54 for predicting no change"}}, "known_limit": "Against measurements of liquid metals on crystals with a gap, this method's works of separation did worse than predicting no change. They are those of ideal, clean faces, and can be many times the measured ones, above all on diamond, SiC and nitrides. Our DFT code often warns that a k-mesh, which is shifted off Γ, lacks the crystal's symmetry. For 107 bulk crystals with that warning, the HSE06 gaps were within 0.1 eV of VASP's. Its effect on the slabs is untested.", "warnings": ["MoO₂ is taken to have no magnetic order, and so has no spin here, whether or not r²SCAN would give it a moment.", "Nothing tests how far the two crystals would react in time, or whether this interface could be grown. Other faces, endings or oxygen contents can give very different values."], "caution": "Some of these results are doubtful; see the notes after them.", "substrate": {"formula": "SrSi6N8", "space_group": "Imm2", "lattice_lengths_A": [7.863, 9.268, 4.807], "face": "(010)", "cells_in_the_ending": 1, "outer_planes_before_relaxing": "N₃, Si₂ at 0.3 Å, Si at 0.7 Å, SrN₂ at 1.8 Å", "on_the_relaxed_bare_face": "each element's outermost atom lies at a depth of 0.0 Å for N, 0.5 Å for Si and 1.6 Å for Sr", "hse06_gap_eV": 4.44, "r2scan_rvv10_gap_without_spin_orbit_coupling_eV": 3.67, "spin_orbit_coupling_included": true, "bare_ionisation_energy_eV": 6.8, "bare_electron_affinity_eV": 2.36}, "film": {"formula": "MoO2", "space_group": "P4_2/mnm", "lattice_lengths_A": [4.912, 4.912, 2.706], "face": "(100)", "cells_in_the_ending": 1, "outer_planes_before_relaxing": "O, Mo at 1.1 Å, O at 2.1 Å, O at 2.5 Å", "on_the_relaxed_bare_face": "each element's outermost atom lies at a depth of 0.0 Å for O and 1.3 Å for Mo", "note": "The lattice lengths are the unstrained crystal's, and the bare levels the strained film's.", "bare_work_function_eV": 6.33}, "fit": "3 cells of MoO₂(100) on 1 of SrSi₆N₈(010), with [010] along [001], in 37.8 Å² and 105 atoms; the film is strained by −2.1% and −3.1% in the plane and +2.8% along its normal", "values": {"electron_barrier_eV": 2.04, "hole_barrier_eV": 2.41, "work_of_separation_J_per_m2": 3.06, "shortest_distance_across_A": 1.6, "interface_dipole_eV": 1.94}, "standard_errors": {}, "definitions": {"electron_barrier_eV": "The substrate's conduction edge less the Fermi level.", "hole_barrier_eV": "The Fermi level less the substrate's valence edge.", "work_of_separation_J_per_m2": "The energy to part the interface into two relaxed slabs, with the film still strained.", "shortest_distance_across_A": "The shortest distance between an atom of the substrate and one of the film.", "interface_dipole_eV": "How far joining raises the film's levels against the substrate's, from where a common vacuum level puts them."}, "search": ["the learned potential PET-MAD, with D3's dispersion, relaxed 32 placings, and has a work of separation of 2.95 J/m² for this one", "SrSi₆N₈ ends, before relaxing and in one cell of its face, in N₃, Si₂ at 0.3 Å, Si at 0.7 Å, SrN₂ at 1.8 Å", "MoO₂ ends, before relaxing and in one cell of its face, in O, Mo at 1.1 Å, O at 2.1 Å, O at 2.5 Å"], "other_endings": [], "bonding": "shortest distance across 1.60 Å (O–Si, the film's atom first); contacts within 1.17 times their covalent radii and 0.7 Å of both atoms' shortest: O–Si 5.3 per nm² at 1.60 Å, Mo–N 13.2 per nm² at 2.15–2.54 Å, O–Sr 2.6 per nm² at 2.40 Å, Mo–Si 2.6 per nm² at 2.56 Å", "structure": {"cell_A": [[4.807, 0.0, 0.0], [0.0, 7.863, 0.0], [0.0, 0.0, 44.8]], "symbols": "N N N Si Si Si Sr N N Si Si Si N N N N N N Si Si Si Sr N N Si Si Si N N N N N N Si Si Si Sr N N Si Si Si N N N N N N Si Si Si Sr N N Si Si Si N N N O Mo O O Mo O O Mo O O Mo O O Mo O O Mo O O Mo O O Mo O O Mo O O Mo O O Mo O O Mo O O Mo O O Mo O O Mo O", "substrate_atoms": 60, "positions_from_the_learned_potential_A": [[2.94, 1.52, 7.1], [2.94, 6.35, 7.1], [0.57, 0.0, 7.19], [4.49, 1.42, 7.6], [4.49, 6.45, 7.6], [2.27, 0.0, 7.57], [2.42, 3.94, 8.74], [0.28, 5.53, 8.83], [0.28, 2.34, 8.83], [2.31, 0.0, 9.98], [4.75, 6.26, 10.34], [4.75, 1.61, 10.34], [0.64, 0.0, 10.52], [3.05, 6.43, 10.66], [3.05, 1.43, 10.66], [0.65, 5.36, 11.64], [0.65, 2.5, 11.64], [3.06, 3.93, 11.76], [2.36, 5.53, 11.98], [2.36, 2.34, 11.98], [4.72, 3.93, 12.28], [4.81, 0.0, 13.46], [2.67, 1.64, 13.46], [2.67, 6.23, 13.46], [4.72, 3.93, 14.64], [2.35, 2.33, 14.95], [2.35, 5.53, 14.95], [3.05, 3.93, 15.16], [0.65, 2.5, 15.29], [0.65, 5.36, 15.29], [3.05, 1.43, 16.27], [3.05, 6.43, 16.27], [0.65, 0.0, 16.39], [4.75, 1.6, 16.61], [4.75, 6.26, 16.61], [2.31, 0.0, 16.92], [2.4, 3.93, 18.1], [0.27, 5.57, 18.1], [0.27, 2.29, 18.1], [2.31, 0.0, 19.27], [4.75, 6.28, 19.57], [4.75, 1.59, 19.57], [0.65, 7.86, 19.79], [3.06, 6.45, 19.95], [3.06, 1.42, 19.95], [0.66, 5.37, 20.88], [0.66, 2.49, 20.87], [3.06, 3.93, 20.97], [2.35, 5.51, 21.24], [2.35, 2.35, 21.24], [4.72, 3.93, 21.46], [4.66, 7.86, 22.68], [2.66, 1.75, 22.76], [2.66, 6.11, 22.76], [0.02, 3.93, 23.76], [2.47, 2.35, 24.3], [2.47, 5.51, 24.3], [3.27, 3.93, 24.56], [0.79, 2.64, 24.71], [0.78, 5.22, 24.71], [0.34, 5.24, 37.7], [0.12, 3.93, 36.33], [3.73, 5.24, 35.48], [1.41, 3.93, 35.01], [2.5, 5.24, 33.85], [3.61, 3.93, 32.83], [1.2, 5.24, 32.46], [0.12, 3.93, 31.36], [3.81, 5.23, 30.31], [1.41, 3.93, 29.9], [2.54, 5.23, 28.86], [3.62, 3.93, 27.71], [1.22, 5.26, 27.35], [0.16, 3.93, 26.32], [3.16, 6.46, 25.39], [0.34, 7.86, 37.7], [0.12, 6.55, 36.33], [3.73, 7.86, 35.48], [1.41, 6.55, 35.01], [2.5, 7.86, 33.85], [3.61, 6.55, 32.83], [1.2, 7.86, 32.46], [0.12, 6.55, 31.36], [3.79, 7.86, 30.32], [1.41, 6.55, 29.9], [2.53, 7.86, 28.86], [3.69, 6.56, 27.86], [1.17, 7.86, 27.37], [0.07, 6.53, 26.3], [0.57, 7.86, 24.99], [0.34, 2.62, 37.7], [0.12, 1.31, 36.33], [3.73, 2.62, 35.48], [1.41, 1.31, 35.01], [2.5, 2.62, 33.85], [3.61, 1.31, 32.83], [1.2, 2.62, 32.46], [0.12, 1.31, 31.36], [3.81, 2.63, 30.31], [1.41, 1.31, 29.9], [2.54, 2.63, 28.87], [3.69, 1.3, 27.86], [1.22, 2.6, 27.35], [0.07, 1.33, 26.3], [3.16, 1.39, 25.39]], "relaxed_positions_A": [[2.94, 1.52, 7.1], [2.94, 6.35, 7.1], [0.57, 0.0, 7.19], [4.49, 1.42, 7.6], [4.49, 6.45, 7.6], [2.27, 0.0, 7.57], [2.42, 3.94, 8.74], [0.28, 5.53, 8.83], [0.28, 2.34, 8.83], [2.31, 0.0, 9.98], [4.75, 6.26, 10.34], [4.75, 1.61, 10.34], [0.64, 0.0, 10.52], [3.05, 6.43, 10.66], [3.05, 1.43, 10.66], [0.65, 5.36, 11.64], [0.65, 2.5, 11.64], [3.06, 3.93, 11.76], [2.36, 5.53, 11.98], [2.36, 2.34, 11.98], [4.72, 3.93, 12.28], [4.81, 0.0, 13.46], [2.67, 1.64, 13.46], [2.67, 6.23, 13.46], [4.72, 3.93, 14.64], [2.35, 2.33, 14.95], [2.35, 5.53, 14.95], [3.05, 3.93, 15.16], [0.65, 2.5, 15.29], [0.65, 5.36, 15.29], [3.05, 1.43, 16.27], [3.05, 6.43, 16.27], [0.65, 0.0, 16.39], [4.75, 1.6, 16.61], [4.75, 6.26, 16.61], [2.31, 0.0, 16.92], [2.4, 3.93, 18.1], [0.27, 5.57, 18.1], [0.27, 2.29, 18.1], [2.31, 0.0, 19.27], [4.75, 6.27, 19.58], [4.75, 1.59, 19.58], [0.65, 7.86, 19.78], [3.06, 6.44, 19.95], [3.06, 1.42, 19.95], [0.66, 5.36, 20.88], [0.66, 2.5, 20.88], [3.06, 3.93, 21.0], [2.35, 5.52, 21.26], [2.35, 2.34, 21.26], [4.73, 3.93, 21.48], [4.65, 7.86, 22.75], [2.65, 1.72, 22.77], [2.65, 6.14, 22.77], [0.02, 3.93, 23.8], [2.47, 2.35, 24.32], [2.47, 5.51, 24.32], [3.25, 3.93, 24.52], [0.78, 2.63, 24.74], [0.78, 5.23, 24.74], [0.38, 5.24, 37.71], [0.16, 3.93, 36.34], [3.77, 5.24, 35.49], [1.45, 3.93, 35.02], [2.54, 5.24, 33.86], [3.65, 3.93, 32.84], [1.24, 5.24, 32.47], [0.15, 3.93, 31.37], [3.85, 5.24, 30.31], [1.44, 3.93, 29.94], [2.58, 5.23, 28.86], [3.61, 3.93, 27.71], [1.19, 5.26, 27.39], [0.19, 3.93, 26.35], [3.16, 6.44, 25.43], [0.38, 7.86, 37.71], [0.16, 6.55, 36.34], [3.77, 7.86, 35.49], [1.45, 6.55, 35.02], [2.54, 7.86, 33.86], [3.65, 6.55, 32.84], [1.24, 7.86, 32.47], [0.15, 6.55, 31.37], [3.84, 7.86, 30.32], [1.45, 6.54, 29.94], [2.57, 7.86, 28.88], [3.67, 6.56, 27.87], [1.15, 7.86, 27.44], [0.11, 6.55, 26.33], [0.63, 7.86, 25.01], [0.38, 2.62, 37.71], [0.16, 1.31, 36.34], [3.77, 2.62, 35.49], [1.45, 1.31, 35.02], [2.54, 2.62, 33.86], [3.65, 1.31, 32.84], [1.24, 2.62, 32.47], [0.15, 1.31, 31.37], [3.85, 2.63, 30.31], [1.45, 1.32, 29.94], [2.58, 2.64, 28.86], [3.67, 1.3, 27.87], [1.19, 2.6, 27.39], [0.11, 1.32, 26.33], [3.16, 1.42, 25.43]], "largest_force_eV_per_A": 0.079}, "notes_on_the_results": {"warnings": ["The joined cell has rearranged, moving an atom of O in MoO₂ by 1.5 Å, and another search could end elsewhere.", "The crystals have begun to react or mix, and the values include that. These atoms have lost at least half of their shortest bonds to their own crystal, and are bonded to the other: 2 O of MoO₂ (from Mo to Si)."]}, "run_times": ["structure search with the learned potential PET-MAD and D3 (105 atoms): 262 s on 16 vCPUs (Intel Xeon).", "r²SCAN+rVV10 potentials and edges of a bulk crystal in our DFT code (15 atoms): 15 s on 16 vCPUs (Intel Xeon).", "HSE06 band edges of a bulk crystal in our DFT code (15 atoms): 12 s on 16 vCPUs (AMD EPYC).", "r²SCAN+rVV10 relaxation of a slab in our DFT code, 3 runs (45 to 105 atoms): 74 to 470 s each on 16 vCPUs (Intel Xeon).", "r²SCAN+rVV10 single point of a slab in our DFT code, 3 runs (45 to 105 atoms): 82 to 261 s each on 16 vCPUs (Intel Xeon)."]}